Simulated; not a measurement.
{"formula": "CrP4", "space_group": "C2/c", "property": "orbital make-up of the electronic states", "method": {"name": "r²SCAN, with Löwdin's projections of the states", "program": "our DFT code", "known_error": "In our tests on 61 crystals, our DFT code and VASP agreed within 0.05 eV on a centre and 1 point on a share nine times in ten, but another choice of orbitals often changes a share by 10 to 60% of itself, and typically moves a centre by 0.1 eV, or by 0.3 for an early metal's d and 0.7 for a metal's p."}, "notes": ["Our DFT code projects the states on free atoms' orbitals, made orthogonal by Löwdin's method, and our own script averages over energy, so counts and shares are approximate.", "A shell's centre is the mean energy of the middle 80% of its filled states, over all its element's atoms, and its marks are the means around their 10% and 90% points. Its count includes its share of the bonds, so a formally empty shell has one too.", "Energies are from the Fermi level, and states are counted down to −17 eV. A shell may have gaps between its marks, so its centre is a mean and needn't be a level. Weight in a distant band can pull a mark far out, and the centre too.", "Densities of states are of both spins, and are converged to about 5%, except beside narrow peaks and in dips. Those at the Fermi level are averaged over about 0.1 eV, so beside a steep edge they take in its tail.", "The rest of the states lies in shells that aren't named, such as most elements' outer s, or in no orbital, as between the atoms. Most metals' empty p shells aren't projected on, so their neighbours' counts and shares take in part of that weight.", "The remaining notes are on the crystal's structure and ground state.", "r²SCAN can give a metal moments that are too large, or that the real one lacks, and can choose the wrong order."], "values": {"filled_shells": {"Cr 3d": {"electrons_per_atom": 5.3, "centre_eV": -2.46, "lower_mark_eV": -5.8, "upper_mark_eV": -0.8}, "P 3p": {"electrons_per_atom": 3.4, "centre_eV": -4.98, "lower_mark_eV": -10.6, "upper_mark_eV": -2.0}}, "states_at_the_fermi_level_per_eV_per_atom": 0.19, "mean_states_per_eV_per_atom_in_ranges_from_the_fermi_level": {"−1.5 to 0 eV": 0.32, "−0.3 to 0 eV": 0.22, "0 to 0.3 eV": 0.18, "0 to 1.5 eV": 0.4}, "shares_at_the_fermi_level_percent": {"Cr 3d": 58, "P 3p": 33, "the rest": 9}, "states_at_the_fermi_level_per_eV_per_atom_of_its_element": {"Cr 3d": 0.54, "P 3p": 0.078}}, "structure": {"cell": {"a": 5.191, "b": 10.821, "c": 16.849, "beta": 95.53}, "sites": [["Cr", "4e", 0, 0.0235, 0.25], ["Cr", "8f", 0.1622, 0.1668, 0.0884], ["P", "8f", 0.0359, 0.4819, 0.9342], ["P", "8f", 0.055, 0.1739, 0.9472], ["P", "8f", 0.1273, 0.0074, 0.3894], ["P", "8f", 0.1423, 0.3213, 0.3999], ["P", "8f", 0.2052, 0.3212, 0.7722], ["P", "8f", 0.2065, 0.3666, 0.2732]], "relaxed_in": "r²SCAN", "starting_structure": "a guess, made by putting other elements into another crystal's structure, and relaxing or resizing it with learned potentials"}, "ground_state": {"method": "r²SCAN", "program": "our DFT code", "energy_above_hull_meV_per_atom": 0, "magnetic_order": "ferrimagnetic"}, "notes_on_the_results": {"notes": ["Within 1.5 eV of the Fermi level the density of states, per eV and atom and averaged over about 0.1 eV, is highest (0.74) at +1.35 eV. Within 1.5 eV of the Fermi level it is lowest (0.17) at +0.10 eV.", "The remaining notes are on the crystal's structure and ground state.", "The crystal's relaxation began in space group P-1 with 30 atoms in the primitive cell, and ended within 0.03 Å of the higher symmetry of space group C2/c."]}, "run_times": {"this_property": ["Our DFT code, r²SCAN single point with density of states (30 atoms, 168 k-points, 672-point k-mesh for the density of states, spin-polarised): 12 min on 16 vCPUs (Intel Xeon)."]}}